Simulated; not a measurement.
{"series": "Reactions of NbI5 in the gas: exchange at Nb–I", "what_changes": "the other molecule", "about": "These values are gathered from the members' own records, and the series may have further members that aren't given here. A pair of members is compared in the methods that have both. The methods disagree on it if two put it in opposite orders, each by more than any stated margin, and it's otherwise too close to tell if one is within that margin. Signs are counted likewise. A percentage is null where the mean size is within the margin. Agreement between methods doesn't show that they're right.", "quantities": [{"quantity": "the reaction's enthalpy at 298 K, in kJ/mol", "methods_and_checks": ["Single points in def2-TZVPD in PySCF, on ωB97X-D3(BJ) structures (or in a few cases ωB97X-V's) that the learned potential OrbMol-v2 proposed, with harmonic thermal terms. Each is one reaction of free molecules in the gas, which was listed by rule, and the pair may react faster in another way. Against measurements on small molecules, ωB97M-V missed three of our five marks. Its reaction enthalpies are off by 7 kJ/mol on average (8%) in 27 cases with no transition metal, which passed, and by 20 (24%) in 14 with one, which missed. Its 16 rates of abstraction are off threefold on average, which passed. Its 12 other rates are off twentyfold, and their changes between like cases by 106%, which missed. The worst are its only two of transition metals: Ti(NMe2)4 with NH3 is ten million times too slow, for no known reason, and Fe(CO)4 with H2, which changes spin, 20,000 times too fast. Its 20 activation energies are off by 7 kJ/mol (42%), which missed. In that order CCSD(T), which lacks that Ti case, is off by 6%, 16%, elevenfold, eightfold and 21%. Four more cases have no calculated rate. Nearly all the rates are of silanes and germanes, and none is of Mo, W, Ru, Rh or Ir, nor of an exchange between centres, a silylation, an addition to an oxo or a transfer of O."], "members": [{"member": "NbI5 + (CH3)2NNH2 → Nb(CH3N(CH3)NH)I4 + HI", "note": "Its own record has doubts.", "ωB97M-V": -60.9, "PW6B95-D3(BJ)": -35.1, "PBE0-D3(BJ)": -38.2, "r²SCAN-D4": -33.3}, {"member": "NbI5 + (CH3)3CNH2 → Nb((CH3)3CNH)I4 + HI", "note": "Its own record has doubts.", "ωB97M-V": -13.3, "PW6B95-D3(BJ)": 8.0, "PBE0-D3(BJ)": 4.7, "r²SCAN-D4": 6.3}, {"member": "NbI5 + Al(C2H5)3 → Nb(C2H5)I4 + Al(C2H5)2I", "note": "Its own record has doubts.", "ωB97M-V": -65.3, "PW6B95-D3(BJ)": -49.4, "PBE0-D3(BJ)": -53.4, "r²SCAN-D4": -51.5}, {"member": "NbI5 + Al(CH3)2Cl → NbClI4 + Al(CH3)2I", "note": "Its own record has doubts.", "ωB97M-V": 0.5, "PW6B95-D3(BJ)": 9.4, "PBE0-D3(BJ)": 4.8, "r²SCAN-D4": 1.0}, {"member": "NbI5 + Al(CH3)3 → Nb(CH3)I4 + Al(CH3)2I", "ωB97M-V": -44.1, "PW6B95-D3(BJ)": -25.9, "PBE0-D3(BJ)": -32.1, "r²SCAN-D4": -32.4}, {"member": "NbI5 + Al(N(CH3)2)3 → Nb(N(CH3)2)I4 + Al(N(CH3)2)2I", "note": "Its own record has doubts.", "ωB97M-V": -94.4, "PW6B95-D3(BJ)": -74.4, "PBE0-D3(BJ)": -84.9, "r²SCAN-D4": -80.6}, {"member": "NbI5 + AlCl3 → NbClI4 + AlCl2I", "ωB97M-V": -0.5, "PW6B95-D3(BJ)": 7.2, "PBE0-D3(BJ)": 3.4, "r²SCAN-D4": 0.2}, {"member": "NbI5 + AlH(CH3)2 → NbHI4 + Al(CH3)2I", "note": "Its own record has doubts.", "ωB97M-V": -91.5, "PW6B95-D3(BJ)": -68.0, "PBE0-D3(BJ)": -78.1, "r²SCAN-D4": -77.7}, {"member": "NbI5 + AlH3 → NbHI4 + AlH2I", "ωB97M-V": -81.9, "PW6B95-D3(BJ)": -59.3, "PBE0-D3(BJ)": -68.8, "r²SCAN-D4": -69.3}, {"member": "NbI5 + BCl3 → NbClI4 + BCl2I", "ωB97M-V": 16.3, "PW6B95-D3(BJ)": 24.4, "PBE0-D3(BJ)": 21.3, "r²SCAN-D4": 15.1}, {"member": "NbI5 + BH3 → NbHI4 + BH2I", "note": "Its own record has doubts.", "ωB97M-V": -3.8, "PW6B95-D3(BJ)": 16.5, "PBE0-D3(BJ)": 6.2, "r²SCAN-D4": 6.3}, {"member": "NbI5 + CH3CH(CH3)OH → Nb(CH3CH(CH3)O)I4 + HI", "ωB97M-V": -68.4, "PW6B95-D3(BJ)": -43.7, "PBE0-D3(BJ)": -46.5, "r²SCAN-D4": -57.6}, {"member": "NbI5 + CH3OH → Nb(CH3O)I4 + HI", "ωB97M-V": -61.3, "PW6B95-D3(BJ)": -36.6, "PBE0-D3(BJ)": -38.7, "r²SCAN-D4": -53.1}, {"member": "NbI5 + H2O2 → Nb(OOH)I4 + HI", "ωB97M-V": -43.7, "PW6B95-D3(BJ)": -22.7, "PBE0-D3(BJ)": -21.5, "r²SCAN-D4": -45.2}, {"member": "NbI5 + HCOOH → Nb(HCOO)I4 + HI", "note": "Its own record has doubts.", "ωB97M-V": -17.4, "PW6B95-D3(BJ)": -1.7, "PBE0-D3(BJ)": 4.0, "r²SCAN-D4": -17.0}, {"member": "NbI5 + HCl → NbClI4 + HI", "ωB97M-V": -14.1, "PW6B95-D3(BJ)": -3.3, "PBE0-D3(BJ)": -4.5, "r²SCAN-D4": -13.4}, {"member": "NbI5 + HN(CH3)2 → Nb(N(CH3)2)I4 + HI", "note": "Its own record has doubts.", "ωB97M-V": -27.2, "PW6B95-D3(BJ)": -3.6, "PBE0-D3(BJ)": -9.7, "r²SCAN-D4": -12.6}, {"member": "NbI5 + N2H4 → Nb(NH2NH)I4 + HI", "note": "Its own record has doubts.", "ωB97M-V": -67.7, "PW6B95-D3(BJ)": -43.1, "PBE0-D3(BJ)": -46.6, "r²SCAN-D4": -48.5}, {"member": "NbI5 + Si2Cl6 → Nb(SiCl3)I4 + SiCl3I", "ωB97M-V": 1.8, "PW6B95-D3(BJ)": 10.0, "PBE0-D3(BJ)": 15.2, "r²SCAN-D4": 25.8}, {"member": "NbI5 + Si2H6 → Nb(SiH3)I4 + SiH3I", "ωB97M-V": -12.1, "PW6B95-D3(BJ)": 7.9, "PBE0-D3(BJ)": 5.7, "r²SCAN-D4": 15.1}, {"member": "NbI5 + Si2H6 → NbHI4 + SiH3SiH2I", "ωB97M-V": -10.7, "PW6B95-D3(BJ)": 12.4, "PBE0-D3(BJ)": 2.3, "r²SCAN-D4": 5.8}, {"member": "NbI5 + SiCl4 → NbClI4 + SiCl3I", "ωB97M-V": 7.9, "PW6B95-D3(BJ)": 14.6, "PBE0-D3(BJ)": 11.2, "r²SCAN-D4": 8.0}, {"member": "NbI5 + SiH(CH3)3 → NbHI4 + SiI(CH3)3", "ωB97M-V": -31.9, "PW6B95-D3(BJ)": -6.3, "PBE0-D3(BJ)": -17.8, "r²SCAN-D4": -14.6}, {"member": "NbI5 + SiH2Cl2 → Nb(SiHCl2)I4 + HI", "note": "Its own record has doubts.", "ωB97M-V": 63.2, "PW6B95-D3(BJ)": 69.9, "PBE0-D3(BJ)": 69.9, "r²SCAN-D4": 85.4}, {"member": "NbI5 + SiH2Cl2 → NbClI4 + SiH2ClI", "ωB97M-V": 4.8, "PW6B95-D3(BJ)": 12.5, "PBE0-D3(BJ)": 8.2, "r²SCAN-D4": 4.0}, {"member": "NbI5 + SiH2Cl2 → NbHI4 + SiHCl2I", "ωB97M-V": -6.8, "PW6B95-D3(BJ)": 16.1, "PBE0-D3(BJ)": 6.1, "r²SCAN-D4": 8.2}, {"member": "NbI5 + SiH3N(CH3)2 → Nb(N(CH3)2)I4 + SiH3I", "ωB97M-V": -53.2, "PW6B95-D3(BJ)": -34.5, "PBE0-D3(BJ)": -43.9, "r²SCAN-D4": -42.8}, {"member": "NbI5 + SiH4 → Nb(SiH3)I4 + HI", "ωB97M-V": 67.1, "PW6B95-D3(BJ)": 83.6, "PBE0-D3(BJ)": 75.8, "r²SCAN-D4": 88.5}, {"member": "NbI5 + SiHCl3 → Nb(SiCl3)I4 + HI", "ωB97M-V": 74.8, "PW6B95-D3(BJ)": 79.2, "PBE0-D3(BJ)": 78.6, "r²SCAN-D4": 93.8}, {"member": "NbI5 + TiCl4 → NbClI4 + TiCl3I", "note": "Its own record has doubts.", "ωB97M-V": 0.5, "PW6B95-D3(BJ)": 4.4, "PBE0-D3(BJ)": 3.1, "r²SCAN-D4": -2.5}, {"member": "NbI5 + Zn(C2H5)2 → Nb(C2H5)I4 + Zn(C2H5)I", "note": "Its own record has doubts.", "ωB97M-V": -81.4, "PW6B95-D3(BJ)": -65.2, "PBE0-D3(BJ)": -68.3, "r²SCAN-D4": -65.3}], "agreement": {"margin": 4.0, "all methods": {"on_each_member's_sign": {"agree": 18, "disagree": 4, "too_close_to_tell": 9}, "on_each_pair's_order": {"agree": 374, "disagree": 32, "too_close_to_tell": 59}}, "PW6B95-D3(BJ) against ωB97M-V": {"on_each_member's_sign": {"agree": 19, "disagree": 4, "too_close_to_tell": 8}, "on_each_pair's_order": {"agree": 404, "disagree": 10, "too_close_to_tell": 51}, "mean_difference": 16.7, "mean_absolute_difference_as_percent_of_the_mean_size": 43.6, "mean_absolute_difference_in_changes_between_members_as_percent_of_their_mean_size": 16.4}, "PBE0-D3(BJ) against ωB97M-V": {"on_each_member's_sign": {"agree": 21, "disagree": 3, "too_close_to_tell": 7}, "on_each_pair's_order": {"agree": 399, "disagree": 2, "too_close_to_tell": 64}, "mean_difference": 12.3, "mean_absolute_difference_as_percent_of_the_mean_size": 32.2, "mean_absolute_difference_in_changes_between_members_as_percent_of_their_mean_size": 14.9}, "r²SCAN-D4 against ωB97M-V": {"on_each_member's_sign": {"agree": 21, "disagree": 4, "too_close_to_tell": 6}, "on_each_pair's_order": {"agree": 393, "disagree": 25, "too_close_to_tell": 47}, "mean_difference": 11.6, "mean_absolute_difference_as_percent_of_the_mean_size": 31.5, "mean_absolute_difference_in_changes_between_members_as_percent_of_their_mean_size": 20.9}}}, {"quantity": "the enthalpy of the fastest path's highest saddle over the free reactants at 298 K, in kJ/mol", "methods_and_checks": ["Single points in def2-TZVPD in PySCF, on ωB97X-D3(BJ) structures (or in a few cases ωB97X-V's) that the learned potential OrbMol-v2 proposed, with harmonic thermal terms. Each is one reaction of free molecules in the gas, which was listed by rule, and the pair may react faster in another way. Against measurements on small molecules, ωB97M-V missed three of our five marks. Its reaction enthalpies are off by 7 kJ/mol on average (8%) in 27 cases with no transition metal, which passed, and by 20 (24%) in 14 with one, which missed. Its 16 rates of abstraction are off threefold on average, which passed. Its 12 other rates are off twentyfold, and their changes between like cases by 106%, which missed. The worst are its only two of transition metals: Ti(NMe2)4 with NH3 is ten million times too slow, for no known reason, and Fe(CO)4 with H2, which changes spin, 20,000 times too fast. Its 20 activation energies are off by 7 kJ/mol (42%), which missed. In that order CCSD(T), which lacks that Ti case, is off by 6%, 16%, elevenfold, eightfold and 21%. Four more cases have no calculated rate. Nearly all the rates are of silanes and germanes, and none is of Mo, W, Ru, Rh or Ir, nor of an exchange between centres, a silylation, an addition to an oxo or a transfer of O."], "members": [{"member": "NbI5 + (CH3)2NNH2 → Nb(CH3N(CH3)NH)I4 + HI", "note": "Its own record has doubts.", "ωB97M-V": -10.9, "PW6B95-D3(BJ)": -6.9, "PBE0-D3(BJ)": -14.4, "r²SCAN-D4": -9.2}, {"member": "NbI5 + (CH3)3CNH2 → Nb((CH3)3CNH)I4 + HI", "note": "Its own record has doubts.", "ωB97M-V": 24.8, "PW6B95-D3(BJ)": 27.9, "PBE0-D3(BJ)": 16.4, "r²SCAN-D4": 16.8}, {"member": "NbI5 + Al(C2H5)3 → Nb(C2H5)I4 + Al(C2H5)2I", "note": "Its own record has doubts.", "ωB97M-V": -29.7, "PW6B95-D3(BJ)": -40.8, "PBE0-D3(BJ)": -30.1, "r²SCAN-D4": -16.7}, {"member": "NbI5 + Al(N(CH3)2)3 → Nb(N(CH3)2)I4 + Al(N(CH3)2)2I", "note": "Its own record has doubts.", "ωB97M-V": -81.8, "PW6B95-D3(BJ)": -81.2, "PBE0-D3(BJ)": -73.3, "r²SCAN-D4": -48.6}, {"member": "NbI5 + AlH(CH3)2 → NbHI4 + Al(CH3)2I", "note": "Its own record has doubts.", "ωB97M-V": -126.4, "PW6B95-D3(BJ)": -129.0, "PBE0-D3(BJ)": -128.2, "r²SCAN-D4": -109.7}, {"member": "NbI5 + BCl3 → NbClI4 + BCl2I", "ωB97M-V": 20.9, "PW6B95-D3(BJ)": 15.3, "PBE0-D3(BJ)": 17.5, "r²SCAN-D4": 29.1}, {"member": "NbI5 + CH3CH(CH3)OH → Nb(CH3CH(CH3)O)I4 + HI", "ωB97M-V": -6.6, "PW6B95-D3(BJ)": -1.5, "PBE0-D3(BJ)": -4.4, "r²SCAN-D4": -10.2}, {"member": "NbI5 + HCl → NbClI4 + HI", "ωB97M-V": 23.2, "PW6B95-D3(BJ)": 13.3, "PBE0-D3(BJ)": 9.8, "r²SCAN-D4": 9.1}, {"member": "NbI5 + HN(CH3)2 → Nb(N(CH3)2)I4 + HI", "note": "Its own record has doubts.", "ωB97M-V": 10.3, "PW6B95-D3(BJ)": 18.4, "PBE0-D3(BJ)": 4.1, "r²SCAN-D4": -0.7}, {"member": "NbI5 + N2H4 → Nb(NH2NH)I4 + HI", "note": "Its own record has doubts.", "ωB97M-V": -52.9, "PW6B95-D3(BJ)": -40.7, "PBE0-D3(BJ)": -54.1, "r²SCAN-D4": -55.4}, {"member": "NbI5 + Si2H6 → NbHI4 + SiH3SiH2I", "ωB97M-V": 48.9, "PW6B95-D3(BJ)": 40.7, "PBE0-D3(BJ)": 39.8, "r²SCAN-D4": 59.9}, {"member": "NbI5 + SiCl4 → NbClI4 + SiCl3I", "ωB97M-V": 97.3, "PW6B95-D3(BJ)": 80.0, "PBE0-D3(BJ)": 85.2, "r²SCAN-D4": 103.7}, {"member": "NbI5 + SiH(CH3)3 → NbHI4 + SiI(CH3)3", "ωB97M-V": 25.8, "PW6B95-D3(BJ)": 24.6, "PBE0-D3(BJ)": 20.9, "r²SCAN-D4": 41.2}, {"member": "NbI5 + SiH2Cl2 → Nb(SiHCl2)I4 + HI", "note": "Its own record has doubts.", "ωB97M-V": 88.5, "PW6B95-D3(BJ)": 72.1, "PBE0-D3(BJ)": 71.2, "r²SCAN-D4": 91.5}, {"member": "NbI5 + SiH2Cl2 → NbClI4 + SiH2ClI", "ωB97M-V": 71.8, "PW6B95-D3(BJ)": 57.1, "PBE0-D3(BJ)": 61.7, "r²SCAN-D4": 77.0}, {"member": "NbI5 + SiH2Cl2 → NbHI4 + SiHCl2I", "ωB97M-V": 60.2, "PW6B95-D3(BJ)": 47.1, "PBE0-D3(BJ)": 46.3, "r²SCAN-D4": 64.3}, {"member": "NbI5 + SiH3N(CH3)2 → Nb(N(CH3)2)I4 + SiH3I", "ωB97M-V": 41.0, "PW6B95-D3(BJ)": 30.4, "PBE0-D3(BJ)": 38.6, "r²SCAN-D4": 58.2}, {"member": "NbI5 + SiH4 → Nb(SiH3)I4 + HI", "ωB97M-V": 84.1, "PW6B95-D3(BJ)": 81.1, "PBE0-D3(BJ)": 73.7, "r²SCAN-D4": 90.8}, {"member": "NbI5 + SiHCl3 → Nb(SiCl3)I4 + HI", "ωB97M-V": 101.0, "PW6B95-D3(BJ)": 82.9, "PBE0-D3(BJ)": 82.0, "r²SCAN-D4": 103.6}, {"member": "NbI5 + TiCl4 → NbClI4 + TiCl3I", "note": "Its own record has doubts.", "ωB97M-V": -6.5, "PW6B95-D3(BJ)": -22.5, "PBE0-D3(BJ)": -11.9, "r²SCAN-D4": 11.0}], "agreement": {"margin": 4.0, "all methods": {"on_each_member's_sign": {"agree": 17, "disagree": 1, "too_close_to_tell": 2}, "on_each_pair's_order": {"agree": 169, "disagree": 7, "too_close_to_tell": 14}}, "PW6B95-D3(BJ) against ωB97M-V": {"on_each_member's_sign": {"agree": 19, "disagree": 0, "too_close_to_tell": 1}, "on_each_pair's_order": {"agree": 175, "disagree": 3, "too_close_to_tell": 12}, "mean_difference": -5.73, "mean_absolute_difference_as_percent_of_the_mean_size": 17.9, "mean_absolute_difference_in_changes_between_members_as_percent_of_their_mean_size": 15.7}, "PBE0-D3(BJ) against ωB97M-V": {"on_each_member's_sign": {"agree": 20, "disagree": 0}, "on_each_pair's_order": {"agree": 179, "disagree": 0, "too_close_to_tell": 11}, "mean_difference": -6.61, "mean_absolute_difference_as_percent_of_the_mean_size": 15.2, "mean_absolute_difference_in_changes_between_members_as_percent_of_their_mean_size": 11.4}, "r²SCAN-D4 against ωB97M-V": {"on_each_member's_sign": {"agree": 18, "disagree": 1, "too_close_to_tell": 1}, "on_each_pair's_order": {"agree": 177, "disagree": 2, "too_close_to_tell": 11}, "mean_difference": 6.13, "mean_absolute_difference_as_percent_of_the_mean_size": 19.9, "mean_absolute_difference_in_changes_between_members_as_percent_of_their_mean_size": 18.5}}}]}